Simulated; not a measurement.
{"subject": "Diffusion of H along the Σ3 (110) twist boundary of Mo (bcc)", "series": ["Solutes and the host's own atoms diffusing along the Σ3 (110) twist boundary of Mo (bcc), in which the moving element changes", "Diffusion of H along grain boundaries of Mo (bcc), in which the boundary changes", "Diffusion of H along the Σ3 (110) twist boundary of metals, in which the host changes"], "method": "Plane-wave PAW r²SCAN, at a cutoff of 510 eV, with no spin–orbit coupling, zero-point energy, tunnelling or entropy. The periodic cell has 156 sites and one defect, 9.5 Å from its images. Its size is fixed, as are the atoms at its second boundary, 15.6 Å away on one side and 13.5 Å on the other side. The perfect crystal's cell has 128 sites, and meshes that are about as dense. A learned potential proposed the defect's forms and the hops between them, some of several atoms at once, within about 4.5 Å of the boundary. An optimiser of ours then relaxed on r²SCAN's forces the forms that might be lowest, and the forms and saddles of the lowest routes, aiming at 0.03 eV/Å, on 4 k-points and with a Gaussian smearing of 0.25 eV. Those runs had no spin. Hops in which atoms pass from site to site in a ring round the cell were left out. Each relaxed hop was traced from end to end, in steps that move no atom by more than about 0.7 Å, so a short one may have no points but its ends and its top. No frequencies were calculated. Each energy is a single point on 23 k-points, with a search for lower electronic states, extrapolated from a smearing of 0.15 eV. There the program solves a few k-points and interpolates to the rest, and the search's trials take a coarser mesh. The other methods are such single points on r²SCAN's deciding structures, on 23 k-points, scaled to their own volume of Mo: PBEsol (480 eV, lengths × 0.9932) and RPBE (480 eV, lengths × 1.008). Lengths, charges and moments are r²SCAN's. A route is a chain of hops that carries H on without end, at least partly along the named direction, and its migration barrier is its highest point over that defect's lowest form. Each activation energy counts from the lowest state in its own cell, so where the boundary binds the mover it can have a higher one than the crystal and still carry more. An activation energy adds the cost of forming that defect from the lowest state of H in the same cell, with the host's atoms taken from or given to the perfect crystal. H was made to travel only as an interstitial.", "known_errors": "In random cases without a gap, a second search, twice as hard and on another potential, changed the easiest direction's value by 0.03 eV on average (2% of the mean value), and by over 0.1 eV in 4 of 32, and the other direction's by 0.02 eV on average (1% of the mean value), and by over 0.1 eV in 3 of 32. In tests, mostly of metals' grain boundaries, a new search in a cell of about twice the area changed the easiest direction's value by 0.15 eV on average (8% of the mean value), and by over 0.1 eV in 7 of 12, and the other direction's by 0.13 eV on average (6% of the mean value), and by over 0.1 eV in 3 of 11. One ordered boundary or interface at 0 K isn't a real one, which is more disordered and has many routes.", "lab_check": "This sort missed its lab check, of activation energies in metals. Differences between guests in one metal were off by 0.41 eV, or 148% of their measured size. Differences between metals' self-diffusion were off by 0.50 eV, or 54% of their measured size. Most guests' measurements are of the triple product, which includes segregation, and were compared with the route's top over the guest in the perfect crystal. The median of three of our higher-energy boundaries stood for a polycrystal. Each was taken in its easiest direction, though a real polycrystal needs the harder ones too.", "clean_boundary": {"method": "r²SCAN", "crystal": "bcc", "sigma": 3, "disorientation_deg": 60.0, "energy_J_m2": 0.673, "excess_volume_A": 0.07, "work_of_separation_J_m2": 5.39, "roomiest_hole_radius_A": 1.93, "roomiest_hole_radius_in_the_bulk_A": 1.76, "repeat_in_coincidence_cells": 1, "found_by": "A search of 2,604 trials on interatomic potentials, ranked by the learned PET-MAD, varied the grains' slide, the boundary's number of atoms and its repeat, at the crystal's composition. r²SCAN relaxed the lowest candidates, and this is the lowest of those that ended soundly, or the simplest that ties with it."}, "in_the_perfect_crystal": [{"defect": "H on a site", "searched": {"PET-MAD": {"starts": 5, "forms": 1}, "r²SCAN": {"forms": 1}}, "forms": [{"form": "A", "H": {"neighbours_A": {"Mo": [1.88, 2.21, 2.23, 2.26, 2.28]}, "next_atom_beyond_those_A": 3.34, "Voronoi_volume_A3": 13.6, "from_the_nearest_Mo_site_A": 1.26, "Bader_charge_e": -0.41}, "over_the_lowest_form_eV": {"r²SCAN": 0.0}}], "lowest_form_over_the_lowest_state_of_H_here_eV": {"r²SCAN": 2.03, "PBEsol": 1.92, "RPBE": 1.8}}, {"defect": "H as an interstitial", "searched": {"PET-MAD": {"starts": 18, "forms": 1, "paths": 12}, "r²SCAN": {"forms": 1, "paths": 2, "further_tops_looked_at": 1}}, "forms": [{"form": "A", "H": {"neighbours_A": {"Mo": [1.83, 1.83, 1.83, 1.83]}, "next_atom_beyond_those_A": 2.85, "Voronoi_volume_A3": 8.8, "Bader_charge_e": -0.56}, "over_the_lowest_form_eV": {"r²SCAN": 0.0}}], "lowest_form_over_the_lowest_state_of_H_here_eV": {"r²SCAN": 0.0, "PBEsol": 0.0, "RPBE": 0.0}, "main_hops": [{"hop": 1, "between_forms": ["A", "A"], "atoms_that_move_A": [["H", 1.11]], "H_at_the_top": {"neighbours_A": {"Mo": [1.77, 1.77, 1.82]}, "next_atom_beyond_those_A": 2.28, "Voronoi_volume_A3": 8.8, "Bader_charge_e": -0.54}, "top_over_its_two_ends_eV": {"r²SCAN": [0.17, 0.17]}, "top_over_the_lowest_form_eV": {"r²SCAN": 0.17}}], "lowest_route_in_any_direction": {"hops_in_a_repeat": 3, "repeat_A": 2.74, "highest_hop": 1, "migration_barrier_eV": {"r²SCAN": 0.17, "PBEsol": 0.16, "RPBE": 0.16}}}], "at_the_boundary": [{"defect": "H on a site", "searched": {"PET-MAD": {"starts": 28, "forms": 15}, "r²SCAN": {"forms": 5}}, "forms": [{"form": "A", "H": {"height_A": 1.89, "neighbours_A": {"Mo": [1.9, 2.07, 2.08, 2.36, 2.47]}, "next_atom_beyond_those_A": 3.08, "Voronoi_volume_A3": 13.3, "from_the_nearest_Mo_site_A": 1.28, "Bader_charge_e": -0.42}, "over_the_lowest_form_eV": {"r²SCAN": 0.0}}, {"form": "B", "H": {"height_A": 0.25, "neighbours_A": {"Mo": [1.95, 2.01, 2.04, 2.13, 2.41]}, "next_atom_beyond_those_A": 3.24, "Voronoi_volume_A3": 12.9, "from_the_nearest_Mo_site_A": 1.66, "Bader_charge_e": -0.46}, "over_the_lowest_form_eV": {"r²SCAN": 0.09}}], "lowest_form_over_the_lowest_state_of_H_here_eV": {"r²SCAN": 2.25, "PBEsol": 2.23, "RPBE": 2.03}}, {"defect": "H as an interstitial", "searched": {"PET-MAD": {"starts": 156, "forms": 76, "paths": 886}, "r²SCAN": {"forms": 10, "paths": 10, "further_tops_looked_at": 24}}, "forms": [{"form": "A", "H": {"height_A": 0.13, "neighbours_A": {"Mo": [1.95, 1.97, 1.99, 2.02, 2.04, 2.49]}, "next_atom_beyond_those_A": 3.08, "Voronoi_volume_A3": 8.9, "Bader_charge_e": -0.49}, "over_the_lowest_form_eV": {"r²SCAN": 0.0}}, {"form": "B", "H": {"height_A": 0.11, "neighbours_A": {"Mo": [1.95, 1.97, 1.99, 2.02, 2.05, 2.48]}, "next_atom_beyond_those_A": 3.1, "Voronoi_volume_A3": 8.9, "Bader_charge_e": -0.49}, "over_the_lowest_form_eV": {"r²SCAN": 0.0}}, {"form": "C", "H": {"height_A": 0.09, "neighbours_A": {"Mo": [1.95, 1.97, 1.99, 2.02, 2.05, 2.47]}, "next_atom_beyond_those_A": 3.09, "Voronoi_volume_A3": 8.9, "Bader_charge_e": -0.49}, "over_the_lowest_form_eV": {"r²SCAN": 0.01}}, {"form": "D", "H": {"height_A": 0.49, "neighbours_A": {"Mo": [1.84, 1.85, 1.86, 1.87]}, "next_atom_beyond_those_A": 2.88, "Voronoi_volume_A3": 9.2, "Bader_charge_e": -0.55}, "over_the_lowest_form_eV": {"r²SCAN": 0.26}}, {"form": "E", "H": {"height_A": 0.53, "neighbours_A": {"Mo": [1.84, 1.85, 1.86, 1.87]}, "next_atom_beyond_those_A": 2.88, "Voronoi_volume_A3": 9.2, "Bader_charge_e": -0.55}, "over_the_lowest_form_eV": {"r²SCAN": 0.26}}, {"form": "F", "H": {"height_A": 0.02, "neighbours_A": {"Mo": [1.84, 1.85, 1.86, 1.86]}, "next_atom_beyond_those_A": 2.8, "Voronoi_volume_A3": 9.1, "Bader_charge_e": -0.55}, "over_the_lowest_form_eV": {"r²SCAN": 0.28}}, {"form": "G", "H": {"height_A": 0.02, "neighbours_A": {"Mo": [1.84, 1.85, 1.86, 1.86]}, "next_atom_beyond_those_A": 2.82, "Voronoi_volume_A3": 9.1, "Bader_charge_e": -0.55}, "over_the_lowest_form_eV": {"r²SCAN": 0.28}}, {"form": "H", "H": {"height_A": 0.5, "neighbours_A": {"Mo": [1.82, 1.85, 1.85, 1.88]}, "next_atom_beyond_those_A": 2.8, "Voronoi_volume_A3": 9.2, "Bader_charge_e": -0.54}, "over_the_lowest_form_eV": {"r²SCAN": 0.3}}, {"form": "I", "H": {"height_A": 0.57, "neighbours_A": {"Mo": [1.82, 1.84, 1.84, 1.88]}, "next_atom_beyond_those_A": 2.83, "Voronoi_volume_A3": 9.2, "Bader_charge_e": -0.55}, "over_the_lowest_form_eV": {"r²SCAN": 0.3}}], "lowest_form_over_the_lowest_state_of_H_here_eV": {"r²SCAN": 0.0, "PBEsol": 0.0, "RPBE": 0.0}, "main_hops": [{"hop": 1, "between_forms": ["F", "C"], "atoms_that_move_A": [["H", 1.95]], "H_at_the_top": {"height_A": 0.18, "neighbours_A": {"Mo": [1.82, 1.82, 1.86]}, "next_atom_beyond_those_A": 2.29, "Voronoi_volume_A3": 9.1, "Bader_charge_e": -0.53}, "top_over_its_two_ends_eV": {"r²SCAN": [0.12, 0.39]}, "top_over_the_lowest_form_eV": {"r²SCAN": 0.39}}, {"hop": 2, "between_forms": ["H", "A"], "atoms_that_move_A": [["H", 1.55]], "H_at_the_top": {"height_A": 0.2, "neighbours_A": {"Mo": [1.82, 1.82, 1.86]}, "next_atom_beyond_those_A": 2.27, "Voronoi_volume_A3": 9.1, "Bader_charge_e": -0.53}, "top_over_its_two_ends_eV": {"r²SCAN": [0.1, 0.4]}, "top_over_the_lowest_form_eV": {"r²SCAN": 0.4}}, {"hop": 3, "between_forms": ["I", "F"], "atoms_that_move_A": [["H", 1.83]], "H_at_the_top": {"height_A": 0.61, "neighbours_A": {"Mo": [1.79, 1.79, 1.8]}, "next_atom_beyond_those_A": 2.3, "Voronoi_volume_A3": 9.2, "Bader_charge_e": -0.54}, "top_over_its_two_ends_eV": {"r²SCAN": [0.13, 0.15]}, "top_over_the_lowest_form_eV": {"r²SCAN": 0.42}}, {"hop": 4, "between_forms": ["D", "F"], "atoms_that_move_A": [["H", 1.13]], "H_at_the_top": {"height_A": 0.21, "neighbours_A": {"Mo": [1.8, 1.8, 1.82]}, "next_atom_beyond_those_A": 2.3, "Voronoi_volume_A3": 9.3, "Bader_charge_e": -0.54}, "top_over_its_two_ends_eV": {"r²SCAN": [0.17, 0.15]}, "top_over_the_lowest_form_eV": {"r²SCAN": 0.43}}, {"hop": 5, "between_forms": ["H", "E"], "atoms_that_move_A": [["H", 1.87]], "H_at_the_top": {"height_A": 0.24, "neighbours_A": {"Mo": [1.8, 1.8, 1.82]}, "next_atom_beyond_those_A": 2.3, "Voronoi_volume_A3": 9.3, "Bader_charge_e": -0.54}, "top_over_its_two_ends_eV": {"r²SCAN": [0.14, 0.18]}, "top_over_the_lowest_form_eV": {"r²SCAN": 0.44}}, {"hop": 6, "between_forms": ["I", "G"], "atoms_that_move_A": [["H", 1.2]], "H_at_the_top": {"height_A": 0.25, "neighbours_A": {"Mo": [1.79, 1.81, 1.85, 2.25, 2.28]}, "next_atom_beyond_those_A": 2.86, "Voronoi_volume_A3": 9.2, "Bader_charge_e": -0.53}, "top_over_its_two_ends_eV": {"r²SCAN": [0.15, 0.17]}, "top_over_the_lowest_form_eV": {"r²SCAN": 0.45}}], "lowest_route_along_[1-12]": {"hops_in_a_repeat": 6, "repeat_A": {"[1-12]": 7.72, "[1-1-1]": 0.0}, "highest_hop": 5, "migration_barrier_eV": {"r²SCAN": 0.44, "PBEsol": 0.47, "RPBE": 0.41}}, "lowest_route_along_[1-1-1]": {"hops_in_a_repeat": 3, "repeat_A": {"[1-12]": 0.0, "[1-1-1]": 2.73}, "highest_hop": 6, "migration_barrier_eV": {"r²SCAN": 0.45, "PBEsol": 0.47, "RPBE": 0.42}}}], "result": {"in the perfect crystal": {"carried_in_r²SCAN_by": "H as an interstitial", "activation_energy_eV": {"r²SCAN": 0.17, "PBEsol": 0.16, "RPBE": 0.16}}, "along [1-12]": {"carried_in_r²SCAN_by": "H as an interstitial", "activation_energy_eV": {"r²SCAN": 0.44, "PBEsol": 0.47, "RPBE": 0.41}}, "along [1-1-1]": {"carried_in_r²SCAN_by": "H as an interstitial", "activation_energy_eV": {"r²SCAN": 0.45, "PBEsol": 0.47, "RPBE": 0.42}}, "segregation_energy_eV_negative_if_bound": {"r²SCAN": -0.56, "PBEsol": -0.58, "RPBE": -0.52}, "easiest_top_over_the_lowest_state_in_the_perfect_crystal_eV": {"r²SCAN": -0.12, "PBEsol": -0.12, "RPBE": -0.12}, "easiest_direction_less_the_perfect_crystal_eV": {"r²SCAN": 0.27, "PBEsol": 0.3, "RPBE": 0.25}, "agreement": "The methods agree on the sign. In r²SCAN, PBEsol and RPBE the activation energy is higher along the boundary. They span 0.05 eV, or 17% of the largest.", "with_the_segregation_energy_counted": {"about": "That difference plus the segregation energy is the change in the activation energy of the flux of H, while it's dilute and in equilibrium with the perfect crystal. A strongly bound one soon fills its sites, and then gains less.", "easiest_direction_less_the_perfect_crystal_eV": {"r²SCAN": -0.29, "PBEsol": -0.28, "RPBE": -0.27}, "agreement": "The methods agree on the sign. In r²SCAN, PBEsol and RPBE that flux has a lower activation energy along the boundary. They span 0.02 eV, or 7% of the largest."}, "log10_rates": {"about": "The common logarithm of (kT/h) exp(−E/kT), per second, with that activation energy as E. The prefactor is assumed, and entropies and correlation are left out, so it may be off by a few powers of ten.", "at_100_C": {"easiest direction": {"r²SCAN": 6.9, "PBEsol": 6.5, "RPBE": 7.4, "spread": 0.9}, "perfect crystal": {"r²SCAN": 10.6, "PBEsol": 10.7, "RPBE": 10.7, "spread": 0.1}}, "at_400_C": {"easiest direction": {"r²SCAN": 9.9, "PBEsol": 9.6, "RPBE": 10.1, "spread": 0.5}, "perfect crystal": {"r²SCAN": 11.9, "PBEsol": 11.9, "RPBE": 11.9, "spread": 0.0}}}}, "structures": {"of": "H as an interstitial, at the boundary, relaxed in r²SCAN", "cell_A": [[7.7178, 5.4573, 0.0], [-7.7178, 5.4573, 0.0], [-1.2939, -1.0299, 29.1011]], "boundary_at_z_A": 14.55, "symbols": "Mo Mo Mo Mo Mo Mo Mo Mo Mo Mo Mo Mo Mo Mo Mo Mo Mo Mo Mo Mo Mo Mo Mo Mo Mo Mo Mo Mo Mo Mo Mo Mo Mo Mo Mo Mo Mo Mo Mo Mo Mo Mo Mo Mo Mo Mo Mo Mo Mo Mo Mo Mo Mo Mo Mo Mo Mo Mo Mo Mo Mo Mo Mo Mo Mo Mo Mo Mo Mo Mo Mo Mo Mo Mo Mo Mo Mo Mo Mo Mo Mo Mo Mo Mo Mo Mo Mo Mo Mo Mo Mo Mo Mo Mo Mo Mo Mo Mo Mo Mo Mo Mo Mo Mo Mo Mo Mo Mo Mo Mo Mo Mo Mo Mo Mo Mo Mo Mo Mo Mo Mo Mo Mo Mo Mo Mo Mo Mo Mo Mo Mo Mo Mo Mo Mo Mo Mo Mo Mo Mo Mo Mo Mo Mo Mo Mo Mo Mo Mo Mo Mo Mo Mo Mo Mo Mo H", "lowest_form_A": [[3.86, 1.38, 0.01], [6.44, 2.28, 0.08], [1.28, 0.44, 0.08], [3.84, 1.32, 26.81], [1.29, -0.52, 26.82], [6.42, 0.38, 26.88], [3.86, 4.11, 0.01], [6.44, 5.01, 0.08], [1.28, 3.16, 0.08], [3.84, 4.05, 26.81], [1.29, 2.2, 26.82], [6.42, 3.11, 26.88], [3.86, 6.83, 0.01], [6.44, 7.74, 0.08], [1.28, 5.89, 0.08], [3.84, 6.77, 26.81], [1.29, 4.93, 26.82], [6.42, 5.84, 26.88], [3.86, 9.56, 0.01], [6.44, 10.47, 0.08], [1.28, 8.62, 0.08], [3.84, 9.5, 26.81], [1.29, 7.66, 26.82], [6.42, 8.56, 26.88], [5.14, 0.45, 2.27], [2.57, 2.27, 2.27], [-0.0, 1.36, 2.28], [3.86, 1.36, 4.49], [1.28, 0.45, 4.5], [6.43, 2.27, 4.5], [5.14, 0.45, 6.72], [-0.0, 1.36, 6.72], [2.57, 2.27, 6.73], [1.28, 0.44, 8.95], [6.42, 2.27, 8.95], [3.85, 1.36, 8.96], [-0.01, 1.36, 11.16], [2.56, 2.26, 11.18], [5.13, 0.44, 11.19], [6.44, -0.44, 13.38], [1.26, 0.38, 13.35], [3.86, 1.35, 13.44], [-0.0, 1.33, 15.69], [5.14, -0.51, 15.75], [2.6, 0.34, 15.77], [6.43, 0.4, 17.95], [1.28, -0.51, 17.95], [3.86, 1.31, 17.96], [-0.0, 1.31, 20.16], [2.57, 0.39, 20.17], [5.15, -0.51, 20.17], [1.28, -0.52, 22.4], [3.86, 1.31, 22.4], [6.43, 0.39, 22.4], [2.57, 0.4, 24.61], [-0.01, 1.3, 24.62], [5.14, -0.52, 24.62], [5.14, 3.18, 2.27], [2.57, 5.0, 2.27], [-0.0, 4.09, 2.28], [3.86, 4.09, 4.49], [1.29, 3.18, 4.5], [6.43, 5.0, 4.5], [5.14, 3.18, 6.72], [-0.0, 4.09, 6.73], [2.57, 5.0, 6.73], [1.28, 3.17, 8.95], [6.42, 5.0, 8.95], [3.85, 4.08, 8.96], [-0.01, 4.09, 11.16], [2.57, 5.0, 11.18], [5.14, 3.17, 11.18], [6.43, 2.28, 13.38], [1.27, 3.18, 13.36], [3.86, 4.08, 13.45], [-0.01, 4.07, 15.68], [5.14, 2.22, 15.75], [2.6, 3.14, 15.78], [6.43, 3.12, 17.95], [1.29, 2.22, 17.95], [3.86, 4.04, 17.96], [-0.0, 4.04, 20.16], [2.57, 3.12, 20.17], [5.15, 2.22, 20.17], [1.28, 2.21, 22.4], [3.86, 4.04, 22.4], [6.43, 3.12, 22.4], [2.57, 3.12, 24.61], [-0.01, 4.03, 24.62], [5.14, 2.21, 24.62], [5.14, 5.91, 2.27], [2.57, 7.73, 2.27], [-0.0, 6.82, 2.28], [3.86, 6.82, 4.49], [1.28, 5.9, 4.5], [6.43, 7.73, 4.5], [5.14, 5.91, 6.72], [-0.0, 6.82, 6.72], [2.57, 7.72, 6.73], [1.28, 5.9, 8.95], [6.42, 7.73, 8.95], [3.85, 6.81, 8.96], [-0.01, 6.82, 11.17], [2.57, 7.72, 11.18], [5.14, 5.9, 11.18], [6.43, 5.01, 13.38], [1.27, 5.9, 13.38], [3.86, 6.8, 13.45], [-0.0, 6.78, 15.68], [5.14, 4.96, 15.75], [2.58, 5.85, 15.75], [6.44, 5.86, 17.94], [1.28, 4.95, 17.95], [3.86, 6.76, 17.96], [-0.0, 6.76, 20.16], [2.57, 5.85, 20.17], [5.15, 4.95, 20.17], [1.28, 4.94, 22.4], [3.86, 6.76, 22.4], [6.43, 5.85, 22.4], [2.57, 5.85, 24.61], [-0.01, 6.76, 24.62], [5.14, 4.94, 24.62], [5.14, 8.64, 2.27], [2.57, 10.46, 2.27], [-0.0, 9.55, 2.28], [3.86, 9.55, 4.49], [1.29, 8.63, 4.5], [6.43, 10.46, 4.5], [5.14, 8.64, 6.72], [-0.0, 9.54, 6.73], [2.57, 10.45, 6.73], [1.28, 8.63, 8.95], [6.42, 10.46, 8.95], [3.85, 9.54, 8.96], [-0.01, 9.54, 11.16], [2.57, 10.45, 11.18], [5.14, 8.63, 11.18], [6.44, 7.74, 13.37], [1.27, 8.61, 13.38], [3.86, 9.53, 13.45], [0.0, 9.5, 15.68], [5.14, 7.68, 15.74], [2.58, 8.56, 15.75], [6.43, 8.58, 17.95], [1.28, 7.68, 17.95], [3.86, 9.49, 17.96], [-0.0, 9.49, 20.16], [2.57, 8.58, 20.17], [5.15, 7.68, 20.17], [1.28, 7.67, 22.4], [3.86, 9.49, 22.4], [6.43, 8.58, 22.4], [2.57, 8.58, 24.61], [-0.01, 9.49, 24.62], [5.14, 7.67, 24.62], [1.72, 1.72, 14.68]], "top_of_the_easiest_route_A": [[3.86, 1.38, 0.01], [6.44, 2.28, 0.08], [1.28, 0.44, 0.08], [3.84, 1.32, 26.81], [1.29, -0.52, 26.82], [6.42, 0.38, 26.88], [3.86, 4.11, 0.01], [6.44, 5.01, 0.08], [1.28, 3.16, 0.08], [3.84, 4.05, 26.81], [1.29, 2.2, 26.82], [6.42, 3.11, 26.88], [3.86, 6.83, 0.01], [6.44, 7.74, 0.08], [1.28, 5.89, 0.08], [3.84, 6.77, 26.81], [1.29, 4.93, 26.82], [6.42, 5.84, 26.88], [3.86, 9.56, 0.01], [6.44, 10.47, 0.08], [1.28, 8.62, 0.08], [3.84, 9.5, 26.81], [1.29, 7.66, 26.82], [6.42, 8.56, 26.88], [5.14, 0.44, 2.27], [2.57, 2.27, 2.27], [-0.0, 1.36, 2.28], [3.86, 1.35, 4.49], [1.28, 0.44, 4.5], [6.43, 2.26, 4.5], [5.14, 0.44, 6.72], [-0.0, 1.35, 6.72], [2.57, 2.26, 6.72], [1.28, 0.43, 8.95], [6.42, 2.25, 8.95], [3.85, 1.34, 8.95], [-0.01, 1.34, 11.16], [2.56, 2.24, 11.18], [5.14, 0.42, 11.18], [6.44, -0.47, 13.38], [1.27, 0.41, 13.37], [3.85, 1.33, 13.45], [0.03, 1.43, 15.74], [5.14, -0.48, 15.75], [2.59, 0.42, 15.75], [6.44, 0.42, 17.95], [1.3, -0.49, 17.95], [3.87, 1.33, 17.96], [0.01, 1.32, 20.17], [2.58, 0.41, 20.17], [5.15, -0.49, 20.17], [1.28, -0.51, 22.4], [3.86, 1.32, 22.4], [6.44, 0.41, 22.41], [2.57, 0.4, 24.61], [-0.0, 1.31, 24.62], [5.14, -0.51, 24.62], [5.14, 3.17, 2.27], [2.57, 5.0, 2.27], [-0.0, 4.08, 2.28], [3.86, 4.08, 4.49], [1.28, 3.17, 4.5], [6.43, 4.99, 4.5], [5.14, 3.16, 6.72], [-0.0, 4.08, 6.72], [2.57, 4.98, 6.72], [1.28, 3.16, 8.95], [6.42, 4.98, 8.94], [3.85, 4.07, 8.96], [-0.01, 4.06, 11.17], [2.56, 4.98, 11.18], [5.13, 3.14, 11.16], [6.44, 2.24, 13.38], [1.27, 3.14, 13.38], [3.85, 4.06, 13.44], [0.01, 4.08, 15.68], [5.14, 2.25, 15.75], [2.6, 3.15, 15.75], [6.44, 3.14, 17.95], [1.3, 2.25, 17.96], [3.88, 4.06, 17.95], [0.0, 4.05, 20.17], [2.58, 3.14, 20.18], [5.15, 2.24, 20.17], [1.29, 2.22, 22.4], [3.86, 4.05, 22.4], [6.44, 3.13, 22.41], [2.57, 3.13, 24.61], [-0.0, 4.04, 24.62], [5.14, 2.22, 24.62], [5.14, 5.9, 2.27], [2.57, 7.73, 2.27], [-0.0, 6.81, 2.28], [3.86, 6.81, 4.49], [1.28, 5.9, 4.5], [6.43, 7.72, 4.5], [5.14, 5.9, 6.72], [-0.0, 6.8, 6.72], [2.57, 7.71, 6.72], [1.28, 5.88, 8.95], [6.42, 7.71, 8.95], [3.85, 6.8, 8.95], [-0.01, 6.79, 11.16], [2.57, 7.71, 11.18], [5.13, 5.89, 11.16], [6.4, 4.93, 13.28], [1.28, 5.86, 13.38], [3.86, 6.79, 13.45], [0.01, 6.78, 15.68], [5.15, 4.99, 15.74], [2.6, 5.87, 15.75], [6.44, 5.87, 17.95], [1.3, 4.97, 17.95], [3.87, 6.79, 17.96], [0.01, 6.78, 20.17], [2.58, 5.87, 20.17], [5.16, 4.96, 20.17], [1.28, 4.95, 22.4], [3.86, 6.78, 22.4], [6.44, 5.86, 22.41], [2.57, 5.86, 24.61], [-0.0, 6.77, 24.62], [5.15, 4.94, 24.62], [5.14, 8.63, 2.27], [2.57, 10.46, 2.27], [-0.0, 9.54, 2.28], [3.86, 9.54, 4.49], [1.28, 8.62, 4.5], [6.43, 10.45, 4.5], [5.14, 8.62, 6.72], [-0.0, 9.53, 6.72], [2.57, 10.44, 6.72], [1.28, 8.61, 8.95], [6.42, 10.44, 8.95], [3.85, 9.53, 8.96], [-0.01, 9.51, 11.15], [2.56, 10.43, 11.18], [5.14, 8.61, 11.18], [6.43, 7.73, 13.38], [1.27, 8.59, 13.37], [3.85, 9.52, 13.45], [0.04, 9.44, 15.72], [5.14, 7.73, 15.76], [2.59, 8.59, 15.75], [6.44, 8.61, 17.96], [1.3, 7.69, 17.96], [3.87, 9.52, 17.96], [0.01, 9.51, 20.16], [2.58, 8.6, 20.17], [5.16, 7.69, 20.17], [1.29, 7.68, 22.4], [3.86, 9.51, 22.4], [6.43, 8.59, 22.41], [2.57, 8.59, 24.61], [-0.0, 9.5, 24.62], [5.15, 7.67, 24.62], [-0.49, -0.0, 14.79]]}, "run_times": ["search for forms and paths on the learned potential PET-MAD, 17 runs (128 to 157 atoms): 2 to 442 s each on 8 vCPUs (AMD EPYC, Intel Xeon).", "search for forms and paths on the learned potential PET-MAD (157 atoms): 6,795 s on 16 vCPUs (AMD EPYC).", "r²SCAN relaxations of forms, paths and saddles in the DFT code, 31 runs (156 to 157 atoms): 32 to 5,162 s each on 16 vCPUs (AMD EPYC, AMD EPYC 9755, Intel Xeon, Intel Xeon 6975P-C, Intel Xeon Platinum 8488C).", "r²SCAN single point, with a search for lower electronic states, in the DFT code, 18 runs (156 to 157 atoms): 62 to 79 s each on one H100.", "PBEsol stresses of the perfect crystal, for its lattice, in the DFT code (1 atoms): 5 s on 16 vCPUs (AMD EPYC).", "PBEsol single point, with a search for lower electronic states, in the DFT code, 8 runs (156 to 157 atoms): 32 to 45 s each on one H100.", "RPBE stresses of the perfect crystal, for its lattice, in the DFT code (1 atoms): 4 s on 16 vCPUs (AMD EPYC).", "RPBE single point, with a search for lower electronic states, in the DFT code, 8 runs (156 to 157 atoms): 31 to 38 s each on one H100.", "r²SCAN relaxations of forms, paths and saddles in the DFT code, 5 runs (128 to 129 atoms): 92 to 559 s each on 8 vCPUs (AMD EPYC).", "r²SCAN single point, with a search for lower electronic states, in the DFT code, 2 runs (128 atoms): 387 to 476 s each on 16 vCPUs (AMD EPYC).", "PBEsol single point, with a search for lower electronic states, in the DFT code, 3 runs (128 to 129 atoms): 30 to 31 s each on one H200.", "RPBE single point, with a search for lower electronic states, in the DFT code, 3 runs (128 to 129 atoms): 20 to 23 s each on one H200.", "r²SCAN single point, with a search for lower electronic states, in the DFT code, 2 runs (129 atoms): 32 to 33 s each on one H200.", "PBEsol single point, with a search for lower electronic states, in the DFT code (128 atoms): 217 s on 16 vCPUs (AMD EPYC).", "RPBE single point, with a search for lower electronic states, in the DFT code (128 atoms): 160 s on 16 vCPUs (AMD EPYC)."]}